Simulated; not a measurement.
{"formula": "Zr2Mn5B4", "space_group": "Fmmm", "property": "orbital make-up of the electronic states", "method": {"name": "r²SCAN, with Löwdin's projections of the states", "program": "our DFT code", "known_error": "In our tests on 61 crystals, our DFT code and VASP agreed within 0.05 eV on a centre and 1 point on a share nine times in ten, but another choice of orbitals often changes a share by 10 to 60% of itself, and typically moves a centre by 0.1 eV, or by 0.3 for an early metal's d and 0.7 for a metal's p."}, "notes": ["Our DFT code projects the states on free atoms' orbitals, made orthogonal by Löwdin's method, and our own script averages over energy, so counts and shares are approximate.", "A shell's centre is the mean energy of the middle 80% of its filled states, over all its element's atoms, and its marks are the means around their 10% and 90% points. Its count includes its share of the bonds, so a formally empty shell has one too.", "Energies are from the Fermi level, and states are counted down to −12 eV, or −17 for Zr 4d and B 2p. A shell may have gaps between its marks, so its centre is a mean and needn't be a level. Weight in a distant band can pull a mark far out, and the centre too.", "Densities of states are of both spins, and are converged to about 5%, except beside narrow peaks and in dips. Those at the Fermi level are averaged over about 0.1 eV, so beside a steep edge they take in its tail.", "The rest of the states lies in shells that aren't named, such as most elements' outer s, or in no orbital, as between the atoms. Most metals' empty p shells aren't projected on, so their neighbours' counts and shares take in part of that weight.", "The remaining notes are on the crystal's structure and ground state.", "r²SCAN can give a metal moments that are too large, or that the real one lacks, and can choose the wrong order.", "r²SCAN's large moments on Mn made several metals' volumes over 5% too large in our tests."], "caution": "The crystal's structure or ground state is in some doubt; see the notes after the results.", "structure": {"cell": {"a": 4.841, "b": 9.208, "c": 11.358}, "sites": [["Zr", "8i", 0, 0, 0.3573], ["Mn", "4a", 0, 0, 0], ["Mn", "8e", 0.25, 0.25, 0], ["Mn", "8f", 0.25, 0.25, 0.25], ["B", "16m", 0, 0.1194, 0.1445]], "relaxed_in": "r²SCAN", "starting_structure": "a guess, made by putting other elements into a known structure and scaling its cell"}, "values": {"filled_shells": {"Zr 4d": {"electrons_per_atom": 3.0, "centre_eV": -2.56, "lower_mark_eV": -6.7, "upper_mark_eV": -0.6}, "Mn 3d": {"electrons_per_atom": 5.7, "centre_eV": -2.59, "lower_mark_eV": -4.8, "upper_mark_eV": -0.7}, "B 2p": {"electrons_per_atom": 2.7, "centre_eV": -3.54, "lower_mark_eV": -6.3, "upper_mark_eV": -1.3}}, "states_at_the_fermi_level_per_eV_per_atom": 0.45, "mean_states_per_eV_per_atom_in_ranges_from_the_fermi_level": {"−1.5 to 0 eV": 0.72, "−0.3 to 0 eV": 0.42, "0 to 0.3 eV": 0.44, "0 to 1.5 eV": 0.65}, "shares_at_the_fermi_level_percent": {"Mn 3d": 57, "Zr 4d": 25, "B 2p": 10, "the rest": 8}, "states_at_the_fermi_level_per_eV_per_atom_of_its_element": {"Zr 4d": 0.63, "Mn 3d": 0.56, "B 2p": 0.12}}, "ground_state": {"method": "r²SCAN", "program": "our DFT code", "energy_above_hull_meV_per_atom": 226, "magnetic_order": "antiferromagnetic"}, "notes_on_the_results": {"notes": ["Within 1.5 eV of the Fermi level the density of states, per eV and atom and averaged over about 0.1 eV, is highest (1.07) at −1.40 eV. Within 1.5 eV of the Fermi level it is lowest (0.36) at +0.30 eV.", "The remaining notes are on the crystal's structure and ground state.", "The crystal's relaxation moved far from the starting structure."]}, "run_times": {"this_property": ["Our DFT code, r²SCAN single point with density of states (22 atoms, 192 k-points, 1,350-point k-mesh for the density of states, spin-polarised): 95 s on 16 vCPUs (AMD EPYC)."]}}